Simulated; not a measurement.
{"series": "Diffusion of F along the Σ19 (116)[1-10] symmetric tilt boundary of metals", "what_changes": "the host", "about": "These values are gathered from the members' own records, and the series may have further members that aren't given here. A pair of members is compared in the methods that have both. The methods disagree on it if two put it in opposite orders, each by more than any stated margin, and it's otherwise too close to tell if one is within that margin. Signs are counted likewise. A percentage is null where the mean size is within the margin. Agreement between methods doesn't show that they're right.", "quantities": [{"quantity": "activation energy in the easiest direction, in eV", "methods_and_checks": ["r²SCAN forms and saddles in the DFT code, from a learned potential's search, with the other methods as single points on those structures, scaled to their own lattices. They're at 0 K, with one defect in a small periodic cell. Each activation energy counts from the lowest state in its own cell, so a boundary that binds the mover can have a higher one than the crystal and still carry more. H, B, C, N and O were made to travel only as interstitials. This sort missed its lab check, of activation energies in metals. Differences between guests in one metal were off by 0.41 eV, or 148% of their measured size. Differences between metals' self-diffusion were off by 0.50 eV, or 54% of their measured size. Most guests' measurements are of the triple product, which includes segregation, and were compared with the route's top over the guest in the perfect crystal. The median of three of our higher-energy boundaries stood for a polycrystal. Each was taken in its easiest direction, though a real polycrystal needs the harder ones too."], "members": [{"member": "Mo (bcc)", "note": "For F in place of Mo, with one Mo vacancy, at the boundary: in this narrow cell it can travel through its periodic image, by a closed row of displaced atoms or by leaving a part of itself behind, which is no lone defect's route. Such forms, and the hops whose proposed paths do so, were set aside. ", "r²SCAN": 0.59, "PBEsol": 0.66, "RPBE": 0.63}, {"member": "W (bcc)", "note": "For F in place of W, with one W vacancy, at the boundary: in this narrow cell it can travel through its periodic image, by a closed row of displaced atoms or by leaving a part of itself behind, which is no lone defect's route. Such forms, and the hops whose proposed paths do so, were set aside. ", "r²SCAN": 0.8, "PBEsol": 0.83, "RPBE": 0.83}], "agreement": {"margin": 0.05, "all methods": {"on_each_member's_sign": {"agree": 2, "disagree": 0}, "on_each_pair's_order": {"agree": 1, "disagree": 0}}, "PBEsol against r²SCAN": {"on_each_member's_sign": {"agree": 2, "disagree": 0}, "on_each_pair's_order": {"agree": 1, "disagree": 0}, "mean_difference": 0.05, "mean_absolute_difference_as_percent_of_the_mean_size": 7.2, "mean_absolute_difference_in_changes_between_members_as_percent_of_their_mean_size": 19.0}, "RPBE against r²SCAN": {"on_each_member's_sign": {"agree": 2, "disagree": 0}, "on_each_pair's_order": {"agree": 1, "disagree": 0}, "mean_difference": 0.035, "mean_absolute_difference_as_percent_of_the_mean_size": 5.0, "mean_absolute_difference_in_changes_between_members_as_percent_of_their_mean_size": 4.8}}}, {"quantity": "segregation energy of the lowest state, in eV (negative where it's bound)", "methods_and_checks": ["r²SCAN forms and saddles in the DFT code, from a learned potential's search, with the other methods as single points on those structures, scaled to their own lattices. They're at 0 K, with one defect in a small periodic cell. Each activation energy counts from the lowest state in its own cell, so a boundary that binds the mover can have a higher one than the crystal and still carry more. H, B, C, N and O were made to travel only as interstitials. This sort missed its lab check, of activation energies in metals. Differences between guests in one metal were off by 0.41 eV, or 148% of their measured size. Differences between metals' self-diffusion were off by 0.50 eV, or 54% of their measured size. Most guests' measurements are of the triple product, which includes segregation, and were compared with the route's top over the guest in the perfect crystal. The median of three of our higher-energy boundaries stood for a polycrystal. Each was taken in its easiest direction, though a real polycrystal needs the harder ones too."], "members": [{"member": "Mo (bcc)", "note": "For F in place of Mo, with one Mo vacancy, at the boundary: in this narrow cell it can travel through its periodic image, by a closed row of displaced atoms or by leaving a part of itself behind, which is no lone defect's route. Such forms, and the hops whose proposed paths do so, were set aside. ", "r²SCAN": -3.15, "PBEsol": -3.07, "RPBE": -2.91}, {"member": "W (bcc)", "note": "For F in place of W, with one W vacancy, at the boundary: in this narrow cell it can travel through its periodic image, by a closed row of displaced atoms or by leaving a part of itself behind, which is no lone defect's route. Such forms, and the hops whose proposed paths do so, were set aside. ", "r²SCAN": -3.92, "PBEsol": -3.75, "RPBE": -3.6}], "agreement": {"margin": 0.05, "all methods": {"on_each_member's_sign": {"agree": 2, "disagree": 0}, "on_each_pair's_order": {"agree": 1, "disagree": 0}}, "PBEsol against r²SCAN": {"on_each_member's_sign": {"agree": 2, "disagree": 0}, "on_each_pair's_order": {"agree": 1, "disagree": 0}, "mean_difference": 0.125, "mean_absolute_difference_as_percent_of_the_mean_size": 3.5, "mean_absolute_difference_in_changes_between_members_as_percent_of_their_mean_size": 11.7}, "RPBE against r²SCAN": {"on_each_member's_sign": {"agree": 2, "disagree": 0}, "on_each_pair's_order": {"agree": 1, "disagree": 0}, "mean_difference": 0.28, "mean_absolute_difference_as_percent_of_the_mean_size": 7.9, "mean_absolute_difference_in_changes_between_members_as_percent_of_their_mean_size": 10.4}}}, {"quantity": "activation energy in the easiest direction less the perfect crystal's, in eV", "methods_and_checks": ["r²SCAN forms and saddles in the DFT code, from a learned potential's search, with the other methods as single points on those structures, scaled to their own lattices. They're at 0 K, with one defect in a small periodic cell. Each activation energy counts from the lowest state in its own cell, so a boundary that binds the mover can have a higher one than the crystal and still carry more. H, B, C, N and O were made to travel only as interstitials. This sort missed its lab check, of activation energies in metals. Differences between guests in one metal were off by 0.41 eV, or 148% of their measured size. Differences between metals' self-diffusion were off by 0.50 eV, or 54% of their measured size. Most guests' measurements are of the triple product, which includes segregation, and were compared with the route's top over the guest in the perfect crystal. The median of three of our higher-energy boundaries stood for a polycrystal. Each was taken in its easiest direction, though a real polycrystal needs the harder ones too."], "members": [{"member": "Mo (bcc)", "note": "For F in place of Mo, with one Mo vacancy, at the boundary: in this narrow cell it can travel through its periodic image, by a closed row of displaced atoms or by leaving a part of itself behind, which is no lone defect's route. Such forms, and the hops whose proposed paths do so, were set aside. ", "r²SCAN": 0.03, "PBEsol": 0.01, "RPBE": -0.08}, {"member": "W (bcc)", "note": "For F in place of W, with one W vacancy, at the boundary: in this narrow cell it can travel through its periodic image, by a closed row of displaced atoms or by leaving a part of itself behind, which is no lone defect's route. Such forms, and the hops whose proposed paths do so, were set aside. ", "r²SCAN": -0.16, "PBEsol": -0.21, "RPBE": -0.31}], "agreement": {"margin": 0.05, "all methods": {"on_each_member's_sign": {"agree": 1, "disagree": 0, "too_close_to_tell": 1}, "on_each_pair's_order": {"agree": 1, "disagree": 0}}, "PBEsol against r²SCAN": {"on_each_member's_sign": {"agree": 1, "disagree": 0, "too_close_to_tell": 1}, "on_each_pair's_order": {"agree": 1, "disagree": 0}, "mean_difference": -0.035, "mean_absolute_difference_as_percent_of_the_mean_size": 36.8, "mean_absolute_difference_in_changes_between_members_as_percent_of_their_mean_size": 15.8}, "RPBE against r²SCAN": {"on_each_member's_sign": {"agree": 1, "disagree": 0, "too_close_to_tell": 1}, "on_each_pair's_order": {"agree": 1, "disagree": 0}, "mean_difference": -0.13, "mean_absolute_difference_as_percent_of_the_mean_size": 136.8, "mean_absolute_difference_in_changes_between_members_as_percent_of_their_mean_size": 21.1}}}, {"quantity": "activation energy of that mover's dilute flux in the easiest direction less the perfect crystal's, in eV (with the segregation energy counted)", "methods_and_checks": ["r²SCAN forms and saddles in the DFT code, from a learned potential's search, with the other methods as single points on those structures, scaled to their own lattices. They're at 0 K, with one defect in a small periodic cell. Each activation energy counts from the lowest state in its own cell, so a boundary that binds the mover can have a higher one than the crystal and still carry more. H, B, C, N and O were made to travel only as interstitials. This sort missed its lab check, of activation energies in metals. Differences between guests in one metal were off by 0.41 eV, or 148% of their measured size. Differences between metals' self-diffusion were off by 0.50 eV, or 54% of their measured size. Most guests' measurements are of the triple product, which includes segregation, and were compared with the route's top over the guest in the perfect crystal. The median of three of our higher-energy boundaries stood for a polycrystal. Each was taken in its easiest direction, though a real polycrystal needs the harder ones too."], "members": [{"member": "Mo (bcc)", "note": "For F in place of Mo, with one Mo vacancy, at the boundary: in this narrow cell it can travel through its periodic image, by a closed row of displaced atoms or by leaving a part of itself behind, which is no lone defect's route. Such forms, and the hops whose proposed paths do so, were set aside. ", "r²SCAN": -3.12, "PBEsol": -3.07, "RPBE": -2.98}, {"member": "W (bcc)", "note": "For F in place of W, with one W vacancy, at the boundary: in this narrow cell it can travel through its periodic image, by a closed row of displaced atoms or by leaving a part of itself behind, which is no lone defect's route. Such forms, and the hops whose proposed paths do so, were set aside. ", "r²SCAN": -4.08, "PBEsol": -3.95, "RPBE": -3.91}], "agreement": {"margin": 0.05, "all methods": {"on_each_member's_sign": {"agree": 2, "disagree": 0}, "on_each_pair's_order": {"agree": 1, "disagree": 0}}, "PBEsol against r²SCAN": {"on_each_member's_sign": {"agree": 2, "disagree": 0}, "on_each_pair's_order": {"agree": 1, "disagree": 0}, "mean_difference": 0.09, "mean_absolute_difference_as_percent_of_the_mean_size": 2.5, "mean_absolute_difference_in_changes_between_members_as_percent_of_their_mean_size": 8.3}, "RPBE against r²SCAN": {"on_each_member's_sign": {"agree": 2, "disagree": 0}, "on_each_pair's_order": {"agree": 1, "disagree": 0}, "mean_difference": 0.155, "mean_absolute_difference_as_percent_of_the_mean_size": 4.3, "mean_absolute_difference_in_changes_between_members_as_percent_of_their_mean_size": 3.1}}}]}